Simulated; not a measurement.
{"formula": "LiB15", "space_group": "Imma", "property": "relaxed structure and formation energy", "method": {"name": "r²SCAN", "program": "dft", "known_error": "On alloys and other crystals with few anions or none in our tests, it missed measured formation enthalpies by 0.05 eV per atom and volumes by 1.5% on average. Its competing phases and elements may have used any of our builds. Put on one zero, their energies agreed within 0.13 meV per atom in nine of ten, but about one magnetic run in fifty ended in another state."}, "notes": ["A learned potential took the relaxation's first steps, and DFT finished it. No distortion of lower symmetry was looked for, except any that an order of spins or orbitals brings, so the crystal may be unstable against one.", "The hull is built from a list of measured and predicted phases of these elements, in the same method. Most of those were relaxed by a learned potential and then loosely by DFT, which in a few left the potential's cell as it was.", "A label such as B1 counts that element's sites, in the structure's order.", "The formation energy is relative to bcc Li and α-rhombohedral B.", "Our list of phases has no other structure of this formula, so none was compared."], "caution": "Some of these results are doubtful; see the notes after them.", "structure": {"cell": {"a": 5.841, "b": 10.181, "c": 8.35}, "sites": [["Li", "4e", 0, 0.25, 0.1773], ["B", "4e", 0, 0.25, 0.7566], ["B", "8h", 0, 0.1033, 0.6519], ["B", "8h", 0, 0.1479, 0.9024], ["B", "8h", 0, 0.1649, 0.4501], ["B", "16j", 0.1598, 0.0473, 0.3334], ["B", "16j", 0.2469, 0.0824, 0.5343]], "relaxed_in": "r²SCAN", "before_relaxation": {"source": "a guess, made by putting other elements into another crystal's structure, and relaxing or resizing it with learned potentials", "space_group": "Imma", "cell": {"a": 5.83, "b": 10.231, "c": 8.35}, "sites": [["Li", "4e", 0, 0.25, 0.1674], ["B", "4e", 0, 0.25, 0.7558], ["B", "8h", 0, 0.1013, 0.6542], ["B", "8h", 0, 0.147, 0.8989], ["B", "8h", 0, 0.1656, 0.4517], ["B", "16j", 0.1601, 0.0497, 0.3336], ["B", "16j", 0.2478, 0.0819, 0.5363]]}}, "values": {"formation_energy_eV_per_atom": -0.086, "energy_above_hull_meV_per_atom": 0, "cohesive_energy_eV_per_atom": 5.99, "band_gap_eV": 0.0, "states_at_fermi_level_per_eV_per_atom": 0.02, "unenhanced_sommerfeld_coefficient_mJ_per_K2_per_mol_of_atoms": 0.05, "density_g_per_cm3": 2.26, "volume_Å3_per_atom": 7.76, "magnetic_order": "none", "dimensions_of_bonding": 3, "is_polar": false, "nearest_neighbours_Å": {"B–B": 1.6, "Li–B": 2.44}, "neighbours": {"Li": "16 B at 2.44 to 2.87 Å and 2 Li at 3.16 Å [4 more B at 3.23 Å]", "B1": "4 B (2 at 1.60 and 2 at 1.73 Å)", "B2": "6 B (1 at 1.73, 2 at 1.76 and 3 at 1.80 Å)", "B3": "4 B (1 at 1.60, 2 at 1.71 and 1 at 2.08 Å) and 1 Li at 2.52 Å", "B4": "6 B (1 at 1.73, 3 at 1.80 and 2 at 1.81 Å) and 1 Li at 2.44 Å", "B5": "6 B at 1.75 to 1.87 Å and 2 Li at 2.61 and 2.87 Å", "B6": "6 B at 1.71 to 1.81 Å and 1 Li at 2.87 Å"}, "lowest_mixture_of_other_formulas": [{"formula": "B", "share_of_atoms": 0.562}, {"formula": "LiB6", "space_group": "Cmmm", "share_of_atoms": 0.438, "formation_energy_eV_per_atom": -0.181, "structure_is_from": "our own calculations"}], "energy_above_that_mixture_meV_per_atom": -6}, "notes_on_the_results": {"notes": ["The states at the Fermi level are averaged over about 0.1 eV. Its bands overlap so little that this average may be what gives it most of them, so they and the Sommerfeld coefficient are only rough.", "The relaxed crystal is itself among the listed phases, one built by analogy with a form of NaB₁₅.", "No moments survive from a start with parallel spins.", "It has no gap, as the valence and conduction bands overlap, by at least 0.15 eV.", "Its bands, in r²SCAN, touch or overlap only slightly, and that functional can close a real gap."]}, "run_times": {"relaxation_and_ground_state": ["The learned potential PET-MAD, first guess at the structure, which DFT may not use (32 atoms): 20 s on 4 vCPUs (AMD EPYC).", "r²SCAN single point (32 atoms, 45 k-points, spin-polarised): 7 s on 4 vCPUs (AMD EPYC).", "r²SCAN single point, 3 runs (32 atoms): from 5 s (144 k-points, light settings) to 9 s (360 k-points) on 16 vCPUs (AMD EPYC), summing to 22 s.", "r²SCAN relaxation, 2 runs (32 atoms): 9 s (75 k-points, 8 steps) and 10 s (192 k-points, 5 steps) on 16 vCPUs (AMD EPYC).", "r²SCAN single point with band energies, 4 runs (32 atoms, 192 k-points): from 7 s (bands at 19 k-points) to 22 s (bands at 517 k-points) on 16 vCPUs (AMD EPYC), summing to 51 s.", "Together these used 26 vCPU-minutes."]}}